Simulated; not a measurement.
{"formula": "Y3Mg3PtGe2", "space_group": "P-62m", "property": "plasma frequency and Fermi velocity", "method": {"name": "r²SCAN", "program": "The DFT code and BoltzTraP2 26.3.1", "known_error": "In our tests on 28 metals, its plasma frequencies missed the measured ones by 13% in the median and were mostly too high, most of all in the magnets Fe and FeSn, at 1.7 and 2.6 times the measured."}, "notes": ["BoltzTraP2 interpolated the bands from 252 irreducible k-points. The sums over the Fermi surface are at 300 K, without spin–orbit coupling. The plasma frequency is Drude's, unscreened. All electrons are taken to have one mean free path λ, which isn't calculated. Correlations that make electrons heavier are left out."], "structure": {"cell": {"a": 7.262, "c": 4.262}, "sites": [["Y", "3f", 0.4133, 0, 0], ["Mg", "3g", 0.7614, 0, 0.5], ["Pt", "1a", 0, 0, 0], ["Ge", "2d", "1/3", "2/3", 0.5]], "relaxed_in": "r²SCAN", "starting_structure": "a guess, made by putting other elements into another crystal's structure, and relaxing or resizing it with learned potentials"}, "values": {"plasma_frequency_eV": 2.35, "rms_fermi_velocity_1e5_m_per_s": 3.91, "resistivity_times_mean_free_path_1e-16_ohm_m2": 39.6, "lowest_plasma_frequency_eV": 1.74, "highest_plasma_frequency_eV": 3.24, "resistivity_times_mean_free_path_along_best_axis_1e-16_ohm_m2": 24.9, "resistivity_times_mean_free_path_along_worst_axis_1e-16_ohm_m2": 56.1}, "ground_state": {"method": "r²SCAN", "program": "dft", "energy_above_hull_meV_per_atom": 0, "magnetic_order": "none"}, "notes_on_the_results": {"notes": ["The plasma frequency is 1.74 eV in the ab plane and 3.24 along c, with a root mean square of 2.35. On their own k-mesh, these sums have 0.30 states per eV and atom at the Fermi level.", "The resistivity times λ is 56.1 × 10⁻¹⁶ Ω m² in the ab plane and 24.9 along c, with a harmonic mean of 39.6."]}, "run_times": {"this_property": ["r²SCAN single point with band energies (9 atoms, 324 k-points, bands at 48 k-points): 19 s on 4 vCPUs (AMD EPYC).", "r²SCAN single point with band energies, 4 runs (9 atoms, 324 k-points): from 15 s (bands at 252 k-points) to 22 s (bands at 108 k-points) on 16 vCPUs, summing to 71 s.", "BoltzTraP2, band interpolation and Boltzmann transport, 3 runs (9 atoms, 5 bands): from 4 s (48 irreducible k-points) to 5 s (252 irreducible k-points) on 4 vCPUs (AMD EPYC), summing to 14 s.", "Together these used 21 vCPU-minutes."]}}